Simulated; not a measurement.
{"material": "amorphous Al₇₃Si₁₇Sc₁₀ oxide", "family": "silicate, aluminate and oxynitride glasses", "design": {"Al": 73, "Mg": 0, "Sr": 0, "La": 0, "Y": 0, "Sc": 10, "Ta": 0, "Ti": 0, "nitrogen": 0}, "nominal_atomic_percent": {"Al": 28.24, "Si": 6.58, "Sc": 3.87, "O": 61.31}, "method": "One small cell of this glass, which a learned potential quenched from the melt. r²SCAN in the DFT code relaxed the atoms without spin, in a cell whose volume the potential had set, and HSE06 was run on the result. A gap lies between a cell's highest filled and lowest empty levels at Γ, so tail and defect states count. The formation energy is from the elements' crystals and O₂ and N₂ molecules, with no correction. The quench is many orders of magnitude faster than any real melt's, and the glass has no hydrogen or pores, so a deposited film may be denser or lighter. This composition may crystallise or unmix when it is really melted.", "check_against_measurements": "None of these values has been checked against measurements.", "atoms_in_the_cell": {"Al": 23, "O": 49, "Sc": 3, "Si": 5}, "shows_crystalline_order": false, "formation_energy_ev_per_atom": -3.13, "r2scan_gap_ev": 4.273, "hse06_gap_ev": 5.452, "relaxation": {"converged": true, "steps": 5, "energy_change_ev": -0.084, "largest_force_left_ev_per_angstrom": 0.06}, "structure_from_the_learned_potential": {"cubic_cell_side_angstrom": 9.858, "positions_angstrom": {"Al": [[9.081, 1.372, 2.995], [2.822, 3.976, 3.66], [8.434, 1.563, 7.813], [0.882, 4.356, 8.69], [0.138, 4.081, 1.74], [3.044, 9.439, 0.577], [7.022, 3.096, 2.979], [1.659, 8.854, 5.635], [9.077, 6.556, 1.287], [6.17, 1.351, 0.143], [2.144, 2.32, 1.142], [2.186, 6.272, 1.478], [6.71, 0.062, 4.528], [3.63, 2.57, 8.684], [3.874, 7.966, 7.798], [4.695, 3.8, 1.738], [5.934, 8.903, 1.52], [9.022, 9.467, 0.352], [2.655, 4.25, 6.516], [1.436, 9.256, 2.898], [5.507, 5.033, 5.012], [1.326, 1.206, 8.2], [7.766, 4.063, 9.384]], "O": [[4.139, 2.839, 3.234], [5.649, 9.471, 3.17], [3.73, 4.734, 5.117], [5.264, 0.829, 5.451], [6.166, 4.742, 2.252], [5.462, 7.241, 1.485], [6.244, 5.146, 6.674], [4.096, 3.987, 7.643], [4.778, 0.051, 0.634], [0.098, 8.211, 6.622], [7.479, 1.388, 3.691], [2.274, 8.086, 1.736], [1.444, 5.32, 7.216], [1.948, 2.903, 7.86], [7.801, 6.995, 2.382], [6.856, 3.875, 4.614], [8.945, 4.393, 8.081], [0.757, 3.176, 0.246], [2.631, 7.795, 6.597], [5.778, 6.473, 4.1], [1.59, 5.761, 9.68], [4.533, 6.467, 8.248], [9.758, 0.12, 1.911], [0.524, 8.248, 4.216], [0.59, 5.82, 2.201], [9.447, 7.789, 0.055], [7.846, 8.715, 4.971], [9.626, 0.602, 8.773], [1.557, 3.27, 2.574], [8.77, 3.046, 2.503], [0.418, 1.184, 4.219], [9.391, 2.377, 6.48], [3.366, 5.154, 2.277], [2.531, 1.121, 9.432], [2.633, 9.517, 4.286], [5.14, 9.03, 7.473], [1.534, 0.716, 6.493], [1.842, 3.182, 5.235], [2.502, 0.727, 1.989], [6.118, 4.589, 9.252], [7.218, 0.717, 6.981], [6.046, 2.467, 1.525], [7.57, 2.305, 9.163], [2.656, 8.426, 9.019], [3.635, 3.144, 0.479], [5.113, 1.614, 8.296], [8.823, 6.203, 5.332], [7.274, 9.758, 0.593], [8.645, 4.93, 0.745]], "Sc": [[1.194, 7.202, 8.143], [4.06, 0.814, 3.579], [8.227, 4.555, 6.095]], "Si": [[5.624, 0.606, 7.05], [0.833, 1.927, 5.561], [9.119, 7.789, 5.233], [5.272, 5.109, 8.007], [6.294, 6.375, 2.577]]}}, "structure_relaxed_by_dft": {"cubic_cell_side_angstrom": 9.858, "positions_angstrom": {"Al": [[9.078, 1.384, 3.015], [2.824, 3.968, 3.654], [8.441, 1.552, 7.829], [0.89, 4.364, 8.691], [0.139, 4.081, 1.742], [3.05, 9.427, 0.572], [7.019, 3.11, 2.995], [1.651, 8.816, 5.62], [9.067, 6.551, 1.309], [6.172, 1.34, 0.156], [2.146, 2.324, 1.148], [2.184, 6.266, 1.477], [6.706, 0.047, 4.498], [3.645, 2.591, 8.688], [3.866, 7.969, 7.782], [4.698, 3.81, 1.749], [5.933, 8.881, 1.504], [9.024, 9.456, 0.371], [2.655, 4.254, 6.508], [1.45, 9.253, 2.895], [5.492, 5.062, 5.001], [1.341, 1.21, 8.211], [7.777, 4.073, 9.382]], "O": [[4.134, 2.826, 3.236], [5.639, 9.467, 3.149], [3.71, 4.744, 5.107], [5.285, 0.818, 5.447], [6.164, 4.743, 2.264], [5.437, 7.23, 1.475], [6.217, 5.212, 6.663], [4.105, 4.005, 7.637], [4.788, 0.033, 0.617], [0.104, 8.2, 6.588], [7.474, 1.398, 3.699], [2.276, 8.088, 1.719], [1.44, 5.309, 7.206], [1.97, 2.908, 7.876], [7.778, 7.001, 2.376], [6.834, 3.886, 4.632], [8.94, 4.416, 8.069], [0.759, 3.178, 0.248], [2.629, 7.757, 6.584], [5.753, 6.498, 4.091], [1.608, 5.774, 9.663], [4.503, 6.476, 8.288], [9.762, 0.134, 1.925], [0.527, 8.234, 4.189], [0.596, 5.81, 2.205], [9.457, 7.787, 0.09], [7.847, 8.707, 4.938], [9.641, 0.603, 8.786], [1.557, 3.266, 2.574], [8.771, 3.058, 2.523], [0.404, 1.175, 4.244], [9.393, 2.363, 6.505], [3.36, 5.143, 2.278], [2.553, 1.12, 9.435], [2.636, 9.503, 4.29], [5.139, 9.025, 7.469], [1.54, 0.7, 6.505], [1.833, 3.163, 5.25], [2.52, 0.728, 1.99], [6.138, 4.609, 9.23], [7.234, 0.685, 7.011], [6.042, 2.459, 1.533], [7.576, 2.306, 9.175], [2.647, 8.442, 8.993], [3.634, 3.158, 0.483], [5.118, 1.619, 8.289], [8.823, 6.198, 5.296], [7.278, 9.759, 0.605], [8.659, 4.926, 0.748]], "Sc": [[1.206, 7.183, 8.128], [4.064, 0.801, 3.576], [8.194, 4.606, 6.105]], "Si": [[5.634, 0.596, 7.047], [0.824, 1.911, 5.583], [9.12, 7.789, 5.209], [5.272, 5.141, 8.007], [6.275, 6.382, 2.577]]}}, "run_times": ["a learned potential's quench at 7 K/ps in LAMMPS, 4 melts to a run, 4 runs (398 to 401 atoms): 3,491 to 3,526 s each on 4 vCPUs (AMD EPYC).", "a learned potential's quench of 6 small cells in LAMMPS (80 atoms): 229 s on 4 vCPUs (AMD EPYC).", "r²SCAN relaxation, 6 runs (80 to 83 atoms): 19 to 98 s each on 16 vCPUs (Intel Xeon).", "r²SCAN single point, 6 runs (80 to 83 atoms): 7 to 11 s each on 16 vCPUs (Intel Xeon).", "HSE06 single point, 6 runs (80 to 83 atoms): 16 to 26 s each on 16 vCPUs (Intel Xeon)."]}